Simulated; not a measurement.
{"material": "amorphous Si₈₁La₁₉ oxynitride with 16% N", "family": "silicate, aluminate and oxynitride glasses", "design": {"Al": 0, "Mg": 0, "Sr": 0, "La": 19, "Y": 0, "Sc": 0, "Ta": 0, "Ti": 0, "nitrogen": 16}, "nominal_atomic_percent": {"Si": 29.31, "La": 6.87, "O": 53.61, "N": 10.21}, "method": "One small cell of this glass, which a learned potential quenched from the melt. r²SCAN in the DFT code relaxed the atoms without spin, in a cell whose volume the potential had set, and HSE06 was run on the result. A gap lies between a cell's highest filled and lowest empty levels at Γ, so tail and defect states count. The formation energy is from the elements' crystals and O₂ and N₂ molecules, with no correction. The quench is many orders of magnitude faster than any real melt's, and the glass has no hydrogen or pores, so a deposited film may be denser or lighter. This composition may crystallise, unmix or lose nitrogen when it is really melted.", "check_against_measurements": "None of these values has been checked against measurements.", "atoms_in_the_cell": {"La": 5, "N": 9, "O": 44, "Si": 25}, "shows_crystalline_order": false, "formation_energy_ev_per_atom": -2.676, "r2scan_gap_ev": 3.413, "hse06_gap_ev": 4.563, "relaxation": {"converged": true, "steps": 8, "energy_change_ev": -0.117, "largest_force_left_ev_per_angstrom": 0.047}, "structure_from_the_learned_potential": {"cubic_cell_side_angstrom": 10.553, "positions_angstrom": {"La": [[0.229, 7.792, 6.522], [6.436, 7.773, 10.441], [7.345, 3.679, 1.802], [4.75, 0.533, 4.936], [2.976, 5.857, 8.326]], "N": [[8.002, 9.997, 3.163], [2.389, 4.176, 10.121], [7.351, 5.063, 5.43], [9.27, 2.961, 7.311], [0.105, 1.22, 10.084], [0.482, 8.997, 0.108], [6.716, 9.352, 8.568], [4.253, 6.428, 4.635], [7.105, 4.398, 8.117]], "O": [[4.523, 7.43, 1.916], [8.347, 7.376, 4.073], [6.256, 1.102, 1.557], [4.82, 3.826, 5.399], [2.828, 7.676, 0.001], [6.637, 2.851, 3.822], [8.821, 1.657, 1.623], [0.819, 1.421, 6.583], [0.311, 3.303, 1.268], [2.655, 7.46, 6.501], [4.444, 9.762, 0.846], [4.152, 4.783, 2.877], [2.676, 1.963, 8.552], [7.483, 1.505, 8.802], [6.434, 5.981, 3.001], [0.751, 6.069, 0.617], [7.823, 10.202, 0.248], [7.942, 7.788, 1.484], [8.704, 4.894, 3.017], [7.483, 7.241, 7.092], [6.717, 2.435, 6.411], [5.142, 8.241, 6.61], [3.262, 0.484, 6.532], [3.899, 9.057, 4.511], [2.217, 8.994, 2.179], [9.327, 5.658, 7.413], [1.015, 7.066, 8.769], [1.019, 4.472, 7.113], [6.43, 5.071, 0.16], [4.011, 0.974, 2.85], [9.715, 9.306, 5.316], [8.959, 1.196, 5.241], [0.553, 0.537, 2.067], [10.252, 4.342, 9.523], [10.254, 8.582, 2.639], [7.15, 9.741, 5.814], [3.995, 1.837, 0.293], [9.334, 9.963, 8.637], [10.52, 3.298, 4.991], [1.386, 10.128, 8.288], [4.698, 3.63, 9.075], [5.202, 6.241, 8.852], [2.367, 4.253, 4.883], [0.37, 6.036, 5.091]], "Si": [[0.205, 10.277, 9.462], [6.645, 8.678, 7.034], [7.746, 0.394, 1.722], [10.043, 2.125, 6.018], [1.149, 7.44, 10.33], [10.458, 1.703, 1.062], [3.445, 8.517, 1.278], [8.648, 8.376, 2.79], [7.827, 5.848, 3.932], [10.127, 4.307, 7.933], [7.839, 10.461, 9.133], [7.727, 5.624, 7.01], [4.603, 0.813, 1.395], [8.487, 10.222, 4.894], [4.855, 6.29, 3.043], [0.874, 4.575, 5.403], [5.86, 4.784, 9.225], [2.063, 0.88, 7.501], [6.453, 3.566, 5.233], [3.351, 2.86, 9.727], [0.7, 9.488, 1.758], [0.846, 4.436, 0.168], [3.929, 7.856, 5.556], [3.824, 4.76, 4.517], [7.629, 2.75, 7.738]]}}, "structure_relaxed_by_dft": {"cubic_cell_side_angstrom": 10.553, "positions_angstrom": {"La": [[0.286, 7.821, 6.517], [6.382, 7.792, 10.452], [7.392, 3.692, 1.803], [4.74, 0.521, 4.921], [2.992, 5.779, 8.258]], "N": [[8.036, 9.999, 3.148], [2.377, 4.142, 10.113], [7.361, 5.051, 5.425], [9.265, 2.977, 7.303], [0.112, 1.235, 10.07], [0.506, 8.989, 0.115], [6.75, 9.335, 8.559], [4.304, 6.435, 4.657], [7.097, 4.4, 8.116]], "O": [[4.529, 7.428, 1.957], [8.3, 7.386, 4.065], [6.248, 1.089, 1.583], [4.816, 3.839, 5.426], [2.847, 7.672, 0.063], [6.608, 2.879, 3.816], [8.793, 1.668, 1.59], [0.805, 1.43, 6.6], [0.282, 3.303, 1.277], [2.678, 7.451, 6.472], [4.441, 9.751, 0.901], [4.14, 4.784, 2.904], [2.694, 1.945, 8.536], [7.501, 1.498, 8.785], [6.44, 5.939, 2.983], [0.774, 6.052, 0.625], [7.818, 10.197, 0.243], [7.926, 7.789, 1.465], [8.734, 4.912, 3.028], [7.439, 7.23, 7.059], [6.71, 2.433, 6.405], [5.133, 8.309, 6.604], [3.225, 0.448, 6.502], [3.92, 9.045, 4.464], [2.199, 9.007, 2.223], [9.313, 5.685, 7.43], [1.092, 7.049, 8.775], [0.98, 4.478, 7.112], [6.433, 5.052, 0.156], [3.969, 1.011, 2.848], [9.737, 9.321, 5.306], [8.947, 1.211, 5.245], [0.493, 0.514, 2.071], [10.249, 4.364, 9.528], [10.244, 8.532, 2.63], [7.169, 9.753, 5.8], [4.025, 1.817, 0.277], [9.356, 9.948, 8.641], [10.526, 3.308, 4.971], [1.391, 10.124, 8.288], [4.681, 3.644, 9.055], [5.208, 6.233, 8.835], [2.372, 4.325, 4.957], [0.322, 6.049, 5.079]], "Si": [[0.226, 10.276, 9.466], [6.645, 8.688, 7.013], [7.74, 0.398, 1.709], [10.047, 2.14, 6.005], [1.182, 7.423, 10.34], [10.442, 1.698, 1.054], [3.437, 8.516, 1.346], [8.637, 8.362, 2.778], [7.824, 5.843, 3.929], [10.109, 4.327, 7.943], [7.865, 10.451, 9.13], [7.721, 5.625, 7.002], [4.597, 0.819, 1.421], [8.51, 10.228, 4.889], [4.864, 6.272, 3.056], [0.845, 4.603, 5.404], [5.852, 4.784, 9.236], [2.059, 0.866, 7.493], [6.441, 3.569, 5.233], [3.355, 2.836, 9.722], [0.686, 9.474, 1.775], [0.848, 4.424, 0.175], [3.949, 7.872, 5.541], [3.828, 4.779, 4.537], [7.629, 2.751, 7.729]]}}, "run_times": ["a learned potential's quench at 7 K/ps in LAMMPS, 4 melts to a run, 4 runs (398 to 401 atoms): 2,347 to 4,456 s each on 4 vCPUs (AMD EPYC).", "a learned potential's quench of 6 small cells in LAMMPS (80 atoms): 271 s on 4 vCPUs (AMD EPYC).", "r²SCAN relaxation, 6 runs (80 to 83 atoms): 36 to 140 s each on 16 vCPUs (Intel Xeon).", "r²SCAN single point, 6 runs (80 to 83 atoms): 7 to 24 s each on 16 vCPUs (Intel Xeon).", "HSE06 single point, 6 runs (80 to 83 atoms): 11 to 31 s each on 16 vCPUs (AMD EPYC, Intel Xeon)."]}